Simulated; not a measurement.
{"formula": "Mn8Sn2B3", "space_group": "Pmmn", "property": "orbital make-up of the electronic states", "method": {"name": "r²SCAN, with Löwdin's projections of the states", "program": "our DFT code", "known_error": "In our tests on 61 crystals, our DFT code and VASP agreed within 0.05 eV on a centre and 1 point on a share nine times in ten, but another choice of orbitals often changes a share by 10 to 60% of itself, and typically moves a centre by 0.1 eV, or by 0.3 for an early metal's d and 0.7 for a metal's p."}, "notes": ["Our DFT code projects the states on free atoms' orbitals, made orthogonal by Löwdin's method, and our own script averages over energy, so counts and shares are approximate.", "A shell's centre is the mean energy of the middle 80% of its filled states, over all its element's atoms, and its marks are the means around their 10% and 90% points. Its count includes its share of the bonds, so a formally empty shell has one too.", "Energies are from the Fermi level, and states are counted down to −12 eV, or −17 for Sn 5s, Sn 5p and B 2p. A shell may have gaps between its marks, so its centre is a mean and needn't be a level. Weight in a distant band can pull a mark far out, and the centre too.", "Densities of states are of both spins, and are converged to about 5%, except beside narrow peaks and in dips. Those at the Fermi level are averaged over about 0.1 eV, so beside a steep edge they take in its tail.", "The rest of the states lies in shells that aren't named, such as most elements' outer s, or in no orbital, as between the atoms. Most metals' empty p shells aren't projected on, so their neighbours' counts and shares take in part of that weight.", "These states are calculated without spin–orbit coupling, which would split Sn 5p.", "The remaining notes are on the crystal's structure and ground state.", "r²SCAN can give a metal moments that are too large, or that the real one lacks, and can choose the wrong order.", "r²SCAN's large moments on Mn made several metals' volumes over 5% too large in our tests."], "structure": {"origin_choice": 2, "cell": {"a": 3.06, "b": 15.692, "c": 6.969}, "sites": [["Mn", "2a", 0.25, 0.25, 0.1124], ["Mn", "2b", 0.25, 0.75, 0.2943], ["Mn", "4e", 0.25, 0.0351, 0.2444], ["Mn", "4e", 0.25, 0.1061, 0.6303], ["Mn", "4e", 0.25, 0.6661, 0.64], ["Sn", "4e", 0.25, 0.6163, 0.0358], ["B", "2a", 0.25, 0.25, 0.4858], ["B", "4e", 0.25, 0.5298, 0.5284]], "relaxed_in": "r²SCAN", "starting_structure": "a guess, made by putting other elements into a known structure and scaling its cell"}, "values": {"filled_shells": {"Mn 3d": {"electrons_per_atom": 5.7, "centre_eV": -2.69, "lower_mark_eV": -4.8, "upper_mark_eV": -0.9}, "Sn 5s": {"electrons_per_atom": 1.5, "centre_eV": -8.34, "lower_mark_eV": -10.5, "upper_mark_eV": -3.5}, "Sn 5p": {"electrons_per_atom": 3.2, "centre_eV": -3.7, "lower_mark_eV": -7.1, "upper_mark_eV": -1.0}, "B 2p": {"electrons_per_atom": 2.8, "centre_eV": -4.41, "lower_mark_eV": -8.2, "upper_mark_eV": -1.4}}, "states_at_the_fermi_level_per_eV_per_atom": 0.41, "mean_states_per_eV_per_atom_in_ranges_from_the_fermi_level": {"−1.5 to 0 eV": 0.69, "−0.3 to 0 eV": 0.39, "0 to 0.3 eV": 0.43, "0 to 1.5 eV": 0.61}, "shares_at_the_fermi_level_percent": {"Mn 3d": 73, "Sn 5p": 9, "B 2p": 7, "Sn 5s": 1, "the rest": 10}, "states_at_the_fermi_level_per_eV_per_atom_of_its_element": {"Mn 3d": 0.48, "Sn 5s": 0.032, "Sn 5p": 0.24, "B 2p": 0.12}}, "ground_state": {"method": "r²SCAN", "program": "our DFT code", "energy_above_hull_meV_per_atom": 78, "magnetic_order": "antiferromagnetic"}, "notes_on_the_results": {"notes": ["Within 1.5 eV of the Fermi level the density of states, per eV and atom and averaged over about 0.1 eV, is highest (0.97) at −1.30 eV. Within 1.5 eV of the Fermi level it is lowest (0.37) at +0.30 eV."]}, "run_times": {"this_property": ["Our DFT code, r²SCAN single point with density of states (52 atoms, 108 k-points, 525-point k-mesh for the density of states, spin-polarised): 7.5 min on 16 vCPUs (AMD EPYC)."]}}